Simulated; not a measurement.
{"reaction": "WH2Cp2 + SiH4 → WH2(SiH3)Cp + CpH", "what": "Silylation in the gas: the SiH3 of SiH4 takes the place of Cp on W, and that leaves with its H.", "abbreviations": {"CpH": "cyclopentadiene, C5H6", "Cp": "cyclopentadienyl, C5H5"}, "about": "One reaction of two uncharged molecules in the gas. The first is a precursor for atomic layer or chemical vapour deposition, a fragment of one or the product of its earlier exchanges, and the other a co-reactant, etchant, by-product or radical that it may meet. Such reactions run where doses overlap, and are only analogues of those on a surface. The reaction was listed by rule, so the same pair may react faster in another way, and its molecules may never have been made. Each is taken as a monomer, though some, such as BH3 and many of Al's, dimerise. Formulas show which atoms are joined, and no multiple bonds.", "method": {"program": "PySCF 2.15.1, in Gaussian basis sets with density fitting. Elements beyond Kr have scalar-relativistic core potentials, and lighter ones no relativity.", "search": "The learned potential OrbMol-v2 searched each molecule's shapes, conformers and spins. It sought the path from random guesses with the bonds half made, and by drawing the free molecules together, and followed each saddle down on both sides. Isomers of one complex are taken to interconvert freely.", "structures": "The lowest few forms of each molecule and the lowest path's saddles were relaxed in ωB97X-D3(BJ), in def2-TZVP with def2-SVP on C and H. So were that path's intermediates, and the reactants' complex and the deepest one where the potential binds them by over 34 kJ/mol, in one whole spin. That functional also gave the harmonic vibrations (by finite differences), the dipoles, the Mayer bond orders and the Hirshfeld charges, whose free atoms are spherical, spin-restricted Hartree–Fock ones.", "energies": "Single points on those structures in def2-TZVPD, with no counterpoise correction. ωB97M-V is the main method, and each molecule has the spin that is lowest in it. Open shells are unrestricted, and so is a singlet saddle, pair's complex or molecule with a partly filled d shell, where ωB97X-D3(BJ) finds that lower. Those states were tested for stability only in that functional, from which the others start. The d⁰ molecules of Cr, Ru and Os were tested too, unless a doubt says otherwise, but are taken as open shells only where all four functionals prefer that by 8 kJ/mol or more, since exact exchange favours it. Other singlet molecules are restricted and untested. r²SCAN has no exact exchange, and usually puts barriers too low. Spin–orbit coupling is left out, but for the levels of free O, OH and halogen atoms, which are from separate first-order PBE0 runs in our DFT code.", "thermal_terms": "Ideal gases at 1 bar, of rigid rotors with unscaled harmonic vibrations, each in one conformer. The entropy of modes under about 100 cm⁻¹ is damped by Grimme's formula. All the methods share these terms.", "rates": "Transition-state theory from the free reactants over each saddle, with Eckart's tunnelling. That is in series with their meeting, as hard spheres 5 Å across, and with the products' parting, by detailed balance with such a meeting (or for a single product, with its falling apart at kT/h). They're forward rates, in the limit of high pressure, with any complex in a steady state. An error of 10 kJ/mol changes one eightfold at 300 °C. The shared entropies' error can be tenfold too, and isn't in the spread."}, "known_errors": ["Against measurements on small molecules, ωB97M-V missed three of our five marks. Its reaction enthalpies are off by 7 kJ/mol on average (8%) in 27 cases with no transition metal, which passed, and by 20 (24%) in 14 with one, which missed. Its 16 rates of abstraction are off threefold on average, which passed. Its 12 other rates are off twentyfold, and their changes between like cases by 106%, which missed. The worst are its only two of transition metals: Ti(NMe2)4 with NH3 is ten million times too slow, for no known reason, and Fe(CO)4 with H2, which changes spin, 20,000 times too fast. Its 20 activation energies are off by 7 kJ/mol (42%), which missed. In that order CCSD(T), which lacks that Ti case, is off by 6%, 16%, elevenfold, eightfold and 21%. Four more cases have no calculated rate. Nearly all the rates are of silanes and germanes, and none is of Mo, W, Ru, Rh or Ir, nor of an exchange between centres, a silylation, an addition to an oxo or a transfer of O.", "In 47 random cases with a rate, most of them small, a separate search from other random starts gave one over ten times higher in 1 (2%), by 300,000 times, and over ten times lower in 2.", "DFT refines only the potential's lowest saddle for a stage, unless that fails. "], "molecules": {"WH2Cp2": {"spin": "singlet", "reacting_bonds": ["W–C 2.22 Å, order 0.55; summed over that group's 5 donor atoms, 2.46"], "charges_e": ["W +0.17"], "dipole_D": 1.55, "symmetry_number": 2}, "SiH4": {"spin": "singlet", "reacting_bonds": ["H–Si 1.48 Å, order 0.96"], "dipole_D": 0.0, "symmetry_number": 12}, "WH2(SiH3)Cp": {"search": "This form is from a further search, which started from a like molecule's form. It's 36 kJ/mol under the first search's in ωB97M-V, from which the path was sought.", "spin": "triplet", "reacting_bonds": ["W–Si 2.37 Å, order 1.19"], "charges_e": ["W +0.15"], "dipole_D": 2.8, "symmetry_number": 1}, "CpH": {"spin": "singlet", "reacting_bonds": ["H–C 1.11 Å, order 0.92"], "dipole_D": 0.49, "symmetry_number": 2}}, "reaction_enthalpy_at_298_K_kJ_mol": {"ωB97M-V": 262.6, "PW6B95-D3(BJ)": 282.0, "PBE0-D3(BJ)": 262.8, "r²SCAN-D4": 260.0, "range": "22.0 kJ/mol, 8% of their mean size", "signs": "agree"}, "of_which_zero_point_kJ_mol": -4.8, "reaction_entropy_at_298_K_J_mol_K": 72.1, "ωB97M-V_reaction_free_energy_at_1_bar_kJ_mol": {"100 °C": 235.8, "200 °C": 228.6, "300 °C": 221.4, "400 °C": 214.1}, "paths": [{"whole_spin": "singlet", "tries": 88, "path": "The lowest found. A lower one may exist.", "stages": [{"saddle_between": "the reactants' complex and an intermediate that of the reacting bonds has only the old W–C and the new W–Si, by descents in DFT", "imaginary_mode_cm-1": "107i", "enthalpy_over_the_free_reactants_at_298_K_kJ_mol": {"ωB97M-V": 184.8, "PW6B95-D3(BJ)": 180.1, "PBE0-D3(BJ)": 172.7, "r²SCAN-D4": 175.1, "range": "12.1 kJ/mol, 7% of their mean size", "signs": "agree"}, "of_which_zero_point_kJ_mol": 6.2, "entropy_at_298_K_J_mol_K": -142.9, "parting": ["W–C 2.27 Å, order 0.55; summed over that group's 5 donor atoms, 2.36", "H–Si 1.59 Å, order 0.59"], "forming": ["W–Si 2.84 Å, order 0.39", "H–C 2.66 Å, order 0.00"], "other_bonds_between_the_two": ["W–H 1.81 Å, order 0.36"], "charge_on_the_first_reactants_atoms_e": 0.02, "structure_Å": "W 0.00 0.00 0.00; C 1.31 1.48 -1.23; H 1.63 2.45 -0.87; C 0.14 1.21 -1.99; H -0.62 1.94 -2.27; C 0.11 -0.17 -2.32; H -0.65 -0.67 -2.91; C 1.26 -0.78 -1.72; H 1.56 -1.82 -1.81; C 2.01 0.25 -1.06; H 2.95 0.12 -0.53; C 0.96 -0.27 1.94; H 1.76 0.44 2.15; C -0.45 -0.16 2.26; H -0.88 0.71 2.74; C -0.93 -1.53 2.53; H -1.91 -1.77 2.96; C 0.00 -2.41 2.08; H -0.06 -3.50 2.08; C 1.09 -1.62 1.47; H 2.03 -2.05 1.12; H 0.21 1.53 0.69; H -1.49 0.85 -0.06; Si -1.08 -2.58 -0.51; H -2.17 -3.17 0.29; H 0.13 -3.43 -0.44; H -1.44 -1.04 -0.34; H -1.51 -2.65 -1.94"}, {"saddle_between": "an intermediate that of the reacting bonds has only the old W–C and the new W–Si and the products' complex, by descents on the potential, whose saddle is like this one", "imaginary_mode_cm-1": "660i", "enthalpy_over_the_free_reactants_at_298_K_kJ_mol": {"ωB97M-V": 154.9, "PW6B95-D3(BJ)": 155.7, "PBE0-D3(BJ)": 136.9, "r²SCAN-D4": 139.4, "range": "18.8 kJ/mol, 13% of their mean size", "signs": "agree"}, "of_which_zero_point_kJ_mol": 1.9, "entropy_at_298_K_J_mol_K": -136.9, "parting": ["W–C 2.18 Å, order 0.63; summed over that group's 5 donor atoms, 1.83", "H–Si 2.24 Å, order 0.16"], "forming": ["W–Si 2.50 Å, order 0.92", "H–C 1.65 Å, order 0.26"], "other_bonds_between_the_two": ["W–H 1.74 Å, order 0.54", "H–Si 2.21 Å, order 0.13"], "charge_on_the_first_reactants_atoms_e": 0.17, "structure_Å": "W 0.00 0.00 0.00; C 0.74 0.89 2.30; H 0.45 0.29 3.15; C -0.20 1.60 1.47; H -1.23 1.81 1.73; C 0.64 2.19 0.44; H 0.28 2.96 -0.25; C 2.01 2.25 1.00; H 2.84 2.75 0.51; C 2.07 1.52 2.13; H 2.96 1.25 2.71; C -2.03 -0.93 -0.66; H -2.61 -1.59 -0.02; C -2.18 0.48 -0.76; H -2.88 1.10 -0.19; C -1.26 0.95 -1.74; H -1.11 1.98 -2.03; C -0.54 -0.17 -2.25; H 0.23 -0.14 -3.02; C -1.02 -1.34 -1.58; H -0.72 -2.37 -1.80; H -0.55 -1.12 1.16; H 1.53 -0.01 -0.75; Si 1.37 -2.09 -0.04; H 1.24 -0.23 1.19; H 2.59 -2.10 0.81; H 0.63 -3.33 0.36; H 1.86 -2.42 -1.42"}], "lowest_complexes_found": [{"what": "the products' complex", "enthalpy_over_the_free_reactants_at_298_K_kJ_mol": {"ωB97M-V": -5.0, "PW6B95-D3(BJ)": -4.9, "PBE0-D3(BJ)": -21.1, "r²SCAN-D4": -6.7, "range": "16.2 kJ/mol, 172% of their mean size", "signs": "agree"}, "entropy_at_298_K_J_mol_K": -146.6, "parting": ["W–C 2.24 Å, order 0.59; summed over that group's 5 donor atoms, 2.55", "H–Si 3.14 Å, order 0.00"], "forming": ["W–Si 2.49 Å, order 0.87", "H–C 1.10 Å, order 0.94"], "other_bonds_between_the_two": ["C–Si 2.68 Å, order 0.19", "H–Si 2.10 Å, order 0.16"], "charge_on_the_first_reactants_atoms_e": 0.13}, {"what": "an intermediate that of the reacting bonds has only the old W–C and the new W–Si", "enthalpy_over_the_free_reactants_at_298_K_kJ_mol": {"ωB97M-V": 93.0, "PW6B95-D3(BJ)": 88.3, "PBE0-D3(BJ)": 79.4, "r²SCAN-D4": 77.5, "range": "15.5 kJ/mol, 18% of their mean size", "signs": "agree"}, "entropy_at_298_K_J_mol_K": -129.4, "parting": ["W–C 2.31 Å, order 0.40; summed over that group's 5 donor atoms, 2.14", "H–Si 2.43 Å, order 0.07"], "forming": ["W–Si 2.48 Å, order 0.92", "H–C 2.37 Å, order 0.06"], "other_bonds_between_the_two": ["W–H 1.69 Å, order 0.87", "H–Si 2.00 Å, order 0.23", "H–Si 2.10 Å, order 0.14"], "charge_on_the_first_reactants_atoms_e": 0.21}]}, {"whole_spin": "triplet", "tries": 168, "path": "The lowest found. A lower one may exist.", "stages": [{"saddle_between": "the reactants' complex and the products' complex, by descents in DFT", "imaginary_mode_cm-1": "622i", "enthalpy_over_the_free_reactants_at_298_K_kJ_mol": {"ωB97M-V": 249.1, "PW6B95-D3(BJ)": 248.2, "PBE0-D3(BJ)": 216.1, "r²SCAN-D4": 207.6, "range": "41.5 kJ/mol, 18% of their mean size", "signs": "agree"}, "of_which_zero_point_kJ_mol": -8.2, "entropy_at_298_K_J_mol_K": -109.6, "parting": ["W–C 2.26 Å, order 0.59; summed over that group's 5 donor atoms, 1.18", "H–Si 1.94 Å, order 0.22"], "forming": ["W–Si 2.51 Å, order 0.84", "H–C 1.65 Å, order 0.28"], "other_bonds_between_the_two": ["W–H 1.76 Å, order 0.46", "H–Si 2.01 Å, order 0.22"], "charge_on_the_first_reactants_atoms_e": 0.14, "spin_on_them": 1.92, "structure_Å": "W 0.00 0.00 0.00; C 0.23 2.38 -2.68; H -0.31 3.23 -3.10; C 0.11 1.05 -3.10; H -0.53 0.68 -3.91; C 0.93 0.20 -2.22; H 1.42 -0.70 -2.60; C 1.55 1.08 -1.25; H 2.54 0.88 -0.85; C 1.10 2.43 -1.59; H 1.38 3.33 -1.02; C 1.75 -0.49 1.53; H 2.76 -0.10 1.41; C 0.70 0.14 2.25; H 0.77 1.09 2.78; C -0.46 -0.69 2.16; H -1.43 -0.48 2.61; C -0.12 -1.83 1.38; H -0.77 -2.69 1.18; C 1.25 -1.71 0.98; H 1.81 -2.43 0.40; H -0.32 1.61 0.45; H -1.56 0.66 -0.39; Si -1.98 -1.24 -0.91; H -2.62 -0.71 -2.15; H -3.04 -1.28 0.15; H -0.20 -0.81 -1.55; H -1.73 -2.69 -1.21"}]}], "rates": {"whole_spin": "singlet", "°C": [200, 300], "log10_rate_constant_cm3_per_molecule_and_s": {"PW6B95-D3(BJ)": [-45.2, -36.8, -31.4], "PBE0-D3(BJ)": [-34.7, -29.8, -26.9], "r²SCAN-D4": [-42.2, -34.4, -29.7, -27.0]}, "ωB97M-V_log10_chance_per_collision": [-33.1, -25.5, -21.2, -18.5], "ωB97M-V_limited_at_300_°C_by": "a saddle", "ωB97M-V_tunnelling_factor_at_the_highest_saddle": [1.0, 1.0, 1.0, 1.0]}, "doubts": ["An open 5d shell has strong spin–orbit coupling, which is left out, and can move these energies by tens of kJ/mol.", "Some of these results are doubtful; see the notes after them."], "notes_on_the_results": {"doubts": ["On the potential the triplet saddle's descent towards the reactants stops in a strained form, about 58 kJ/mol over them. The way between the two wasn't sought, so the barrier may be higher.", "The rate is the singlet path's, which the products in their lowest spins can reach only by a change of spin. That crossing wasn't calculated, and can make it far slower, unless they can first form in that spin at little cost.", "In the product an atom bridges the metal and a Si (Si–H 1.66 Å, order 0.55), which its formula doesn't show."]}, "run_times": ["search over shapes, conformers and spins, with the learned potential OrbMol-v2, 4 runs (5 to 23 atoms): 13 to 240 s each on 4 vCPUs (AMD EPYC, Intel Xeon).", "ωB97X-D3(BJ) relaxations and vibrations, and single points in four functionals, in PySCF, 2 runs (17 to 23 atoms): 2,770 to 3,799 s each on 8 vCPUs (AMD EPYC, Intel Xeon).", "ωB97X-D3(BJ) relaxations and vibrations, and single points in four functionals, in PySCF, 2 runs (5 to 11 atoms): 24 to 154 s each on 4 vCPUs (AMD EPYC).", "search for a reaction's path, with the learned potential OrbMol-v2, 3 runs (28 atoms): 1,546 to 2,682 s each on 16 vCPUs (AMD EPYC, Intel Xeon).", "ωB97X-D3(BJ) saddle search and vibrations, and single points in four functionals, in PySCF, 3 runs (28 atoms): 2,265 to 7,478 s each on 16 vCPUs (AMD EPYC).", "ωB97X-D3(BJ) relaxation of a complex, its vibrations, and single points in four functionals, in PySCF, 2 runs (28 atoms): 2,883 to 3,882 s each on 16 vCPUs (Intel Xeon).", "search for forms with the ligands in other places, with the learned potential OrbMol-v2 (17 atoms): 43 s on 4 vCPUs (AMD EPYC).", "ωB97X-D3(BJ) relaxations and vibrations, and single points in four functionals, in PySCF, 2 runs (17 atoms): 965 to 1,486 s each on 16 vCPUs (AMD EPYC, Intel Xeon)."]}